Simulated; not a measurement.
{"subject": "Segregation of Al to the Σ3 (112)[1-10] symmetric tilt boundary of W (bcc)", "series": ["Guests at the Σ3 (112)[1-10] symmetric tilt boundary of W (bcc), in which the guest changes", "Al at the grain boundaries of W (bcc), in which the boundary changes", "Al at the Σ3 (112)[1-10] symmetric tilt boundary of bcc metals, in which the host changes"], "method": "Plane-wave PAW r²SCAN, at a cutoff of 330 eV, with no spin–orbit coupling, zero-point energy or entropy. The periodic cell has 120 sites and one guest for every 0.74 nm² of the boundary, 9.0 Å from its images. Its size is fixed, and its second boundary, whose atoms are held, is 13.0 Å away. The learned potential PET-MAD proposed forms at the boundary from 18 starts. r²SCAN relaxed 3 of those forms, mostly the likeliest to be lowest. The perfect crystal, in a cell of 128 sites, was searched likewise. The starts had the guest both on sites and in holes, and an atom that it replaces goes to the perfect crystal. A guest beside a vacancy wasn't tried, and a large one may lie lower there. Relaxations ran to 0.015 eV/Å, looser than the program's default, on 6 k-points with a Gaussian smearing of 0.25 eV. Each energy is a single point on 30 k-points, at a smearing of 0.15 eV, with a search for lower electronic states, extrapolated to no smearing. In those the program solves a few k-points and interpolates to the rest, which isn't its default, and the search's trials take a coarser mesh. The other cells' meshes are about as dense. The other methods are such single points on r²SCAN's lowest structures, scaled to their own volume of W: PBEsol (330 eV, lengths × 0.9952) and RPBE (330 eV, lengths × 1.0091). Neighbours are an element's atoms up to 1.25 times as far as its nearest. A segregation energy is a form's energy less that of the guest's lowest form in the perfect crystal, so a negative one means that the boundary binds it. Whether the guest would dissolve or precipitate isn't tested.", "known_errors": "In our tests on 14 cases in metals, twice the area moved the lowest segregation energy by 0.04 eV on average (6% of the mean size, and at most 0.20 eV), and the change in the work of separation by 0.05 eV on average (5% of the mean size, and at most 0.39 eV). Harder searches on other potentials found a form over 0.05 eV lower, in the bulk or at the boundary, in none of 40 random cases, and on the faces in 1 of 40.", "lab_check": "This sort missed its lab check, of segregation energies in metals. Differences between guests' enthalpies in one metal were off by 0.43 eV, or 139% of their measured size. The median of three of our higher-energy boundaries stood for a polycrystal. Ours is the lowest site's energy at 0 K, while a measurement is made hot, and averages over many sites.", "clean_boundary": {"method": "r²SCAN", "crystal": "bcc", "sigma": 3, "disorientation_deg": 60.0, "energy_J_m2": 0.831, "excess_volume_A": 0.09, "work_of_separation_J_m2": 6.65, "roomiest_hole_radius_A": 1.97, "roomiest_hole_radius_in_the_bulk_A": 1.77, "repeat_in_coincidence_cells": 1, "found_by": "A search of 3,727 trials on interatomic potentials, ranked by the learned PET-MAD, varied the grains' slide, the boundary's number of atoms and its repeat, at the crystal's composition. r²SCAN relaxed the lowest candidates, and this is the lowest of those that ended soundly, or the simplest that ties with it."}, "in_the_perfect_crystal": [{"form": "in place of W", "r²SCAN": {"site_without_the_guest": {"neighbours": "14 W at a mean 2.92 Å", "Voronoi_volume_A3": 15.9}, "guest_to_neighbours_A": {"W": [2.77, 2.77, 2.77, 2.77, 2.77, 2.77, 2.77, 2.77, 3.13, 3.13, 3.13, 3.13, 3.14, 3.14]}, "guest_Voronoi_volume_A3": 16.1, "largest_move_of_the_host_A": 0.04, "guest_Bader_charge_e": 1.59}}], "at_the_boundary": [{"form": "in place of W, 1.4 Å from the plane", "such_places_per_nm2": 16.26, "r²SCAN": {"site_without_the_guest": {"neighbours": "13 W at a mean 2.91 Å", "Voronoi_volume_A3": 16.2}, "guest_to_neighbours_A": {"W": [2.71, 2.72, 2.73, 2.73, 2.76, 2.8, 2.83, 2.83, 3.06, 3.13, 3.13, 3.14, 3.14]}, "guest_Voronoi_volume_A3": 16.3, "largest_move_of_the_host_A": 0.07, "guest_Bader_charge_e": 1.54, "segregation_energy_eV": -0.19}}, {"form": "in place of W, on the plane (the roomiest site)", "such_places_per_nm2": 8.13, "r²SCAN": {"site_without_the_guest": {"neighbours": "14 W at a mean 2.96 Å", "Voronoi_volume_A3": 16.5}, "guest_to_neighbours_A": {"W": [2.76, 2.77, 2.77, 2.8, 2.8, 2.8, 2.81, 2.81, 3.14, 3.14, 3.14, 3.14, 3.22, 3.23]}, "guest_Voronoi_volume_A3": 16.6, "largest_move_of_the_host_A": 0.07, "guest_Bader_charge_e": 1.61, "segregation_energy_eV": 0.08}}, {"form": "in place of W, 2.6 Å from the plane (the tightest site)", "such_places_per_nm2": 16.26, "r²SCAN": {"site_without_the_guest": {"neighbours": "14 W at a mean 2.93 Å", "Voronoi_volume_A3": 15.9}, "guest_to_neighbours_A": {"W": [2.76, 2.76, 2.76, 2.77, 2.78, 2.78, 2.78, 2.8, 3.11, 3.11, 3.12, 3.12, 3.14, 3.19]}, "guest_Voronoi_volume_A3": 16.1, "largest_move_of_the_host_A": 0.06, "guest_Bader_charge_e": 1.51, "segregation_energy_eV": 0.11}}], "lowest_form": {"segregation_energy_eV": {"r²SCAN": -0.19, "PBEsol": -0.12, "RPBE": -0.14}, "agreement": "The methods agree on the sign. In r²SCAN, PBEsol and RPBE the boundary binds the guest. They span 0.07 eV, or 37% of the largest."}, "cohesion": {"method": "The cell is parted at the weakest cut that was found for the clean boundary (others may be as weak) by 13 Å of vacuum, with a dipole correction, and relaxed. The change in the work of separation is the guest's energy on the faces less that in its lowest form at the boundary (Rice and Wang's measure), so a positive one strengthens it and a negative one embrittles it. This is ideal brittle parting, with no plasticity, and it matters only as far as the guest gathers there. r²SCAN relaxed 2 of the potential's forms on the faces.", "lab_check": "This sort passed its lab check, of the sign of a guest's effect on cohesion in metals. Most of those measurements are loose, and the size of the change is unchecked.", "with_the_guest_in_its_lowest_form_on_or_just_under_either_face": {"form": "in place of W, in the outermost plane of a face", "r²SCAN": {"site_without_the_guest": {"neighbours": "8 W at a mean 2.82 Å"}, "guest_to_neighbours_A": {"W": [2.69, 2.76, 2.76, 2.79, 2.82, 3.02, 3.03, 3.15]}, "largest_move_of_the_host_A": 0.09, "guest_Bader_charge_e": 0.88, "change_in_work_function_eV": -0.02, "segregation_energy_eV": -1.39}, "change_in_work_of_separation_eV_per_guest": {"r²SCAN": -1.21, "PBEsol": -1.22, "RPBE": -1.11}, "at_this_coverage": {"r²SCAN": {"J_m2": -0.26, "percent_of_the_clean_work": -4.0}}, "agreement": "The methods agree on the sign. In r²SCAN, PBEsol and RPBE it lowers the work of separation of the boundary. They span 0.11 eV, or 9% of the largest."}, "with_the_guest_left_where_that_cut_finds_it": "the same form"}, "structure": {"about": "The lowest form at the boundary, relaxed in r²SCAN, in Å, from the guest outwards. The boundary is normal to z.", "cell": [[8.963, 0.0, 0.0], [4.482, 8.233, 0.0], [0.0, 0.0, 26.052]], "atoms": "Al 0.00 0.00 0.00; W 0.00 -0.08 2.71; W 0.00 -0.95 -2.55; W 2.26 0.89 -1.25; W -2.26 0.89 -1.25; W 0.00 2.76 0.02; W 0.00 -2.80 0.03; W 2.25 -0.99 1.40; W -2.25 -0.99 1.40; W 0.00 1.78 -2.50; W 2.21 -1.85 -1.22; W -2.21 -1.85 -1.22; W 2.22 1.75 1.37; W -2.22 1.75 1.37; W 0.00 2.68 2.76; W 0.00 -2.82 2.77; W 2.24 -0.03 -3.82; W -2.25 -0.03 -3.82; W 2.24 3.62 -1.24; W -2.24 3.62 -1.24; W 0.00 -3.69 -2.53; W -4.48 -0.03 0.01; W 2.24 -3.73 1.40; W -2.24 -3.73 1.40; W 2.24 0.85 4.02; W -2.24 0.85 4.02; W 2.24 -1.90 4.02; W -2.24 -1.90 4.02; W 0.00 0.88 -5.12; W 2.23 2.72 -3.82; W -2.24 2.72 -3.83; W 2.24 -2.78 -3.82; W -2.25 -2.78 -3.82; W -4.48 -0.95 -2.53; W 4.48 2.73 0.03; W -4.48 -0.07 2.75; W -4.48 -2.77 0.03; W 0.00 -0.97 5.30; W 0.00 -1.86 -5.12; W 4.48 1.81 -2.54; W 0.00 1.77 5.31; W 2.24 3.59 4.02; W -2.24 3.59 4.02; W 4.48 2.67 2.75; W -4.48 -2.81 2.76; W 0.00 3.62 -5.11; W -4.48 -3.67 -2.53; W 0.00 -3.72 5.32; W 4.48 0.88 -5.12; W 2.24 -0.96 -6.41; W -2.24 -0.96 -6.41; W 2.24 -0.05 6.60; W -2.24 -0.05 6.60; W -4.48 -0.97 5.31; W 2.24 1.79 -6.41; W -2.24 1.79 -6.41; W -4.48 -1.87 -5.12; W 4.48 1.77 5.31; W 2.24 2.69 6.60; W -2.24 2.69 6.60; W 2.24 -2.80 6.60; W -2.24 -2.80 6.60; W 0.00 -0.05 -7.70; W 4.48 3.62 -5.12; W 2.24 -3.70 -6.41; W -2.24 -3.70 -6.41; W -4.48 -3.71 5.32; W 0.00 0.86 7.90; W 0.00 -1.89 7.90; W 0.00 2.70 -7.70; W 0.00 -2.79 -7.70; W 0.00 3.60 7.90; W -4.48 -0.05 -7.70; W 4.48 0.86 7.90; W -4.48 -1.89 7.90; W 4.48 2.70 -7.70; W -2.24 0.88 -9.00; W 2.24 0.88 -9.00; W -4.48 -2.79 -7.70; W 2.24 -1.87 -9.00; W -2.24 -1.87 -9.00; W 2.24 -0.97 9.20; W -2.24 -0.97 9.20; W 2.24 1.77 9.20; W -2.24 1.77 9.20; W 4.48 3.60 7.90; W 2.24 3.62 -9.00; W -2.24 3.62 -9.00; W 2.24 -3.72 9.20; W -2.24 -3.72 9.20; W 0.00 -0.96 -10.27; W 0.00 1.78 -10.27; W 0.00 -0.06 10.48; W 0.00 2.69 10.49; W 0.00 -2.80 10.48; W 0.00 -3.70 -10.27; W -4.48 -0.96 -10.27; W 4.48 1.78 -10.27; W -4.48 -0.06 10.49; W 4.48 2.69 10.48; W -4.48 -2.80 10.48; W -4.48 -3.70 -10.27; W 2.24 -0.03 -11.64; W -2.24 -0.03 -11.64; W 2.24 0.87 11.78; W -2.24 0.87 11.78; W 2.24 -1.87 11.78; W -2.24 -1.87 11.78; W 2.24 2.72 -11.64; W -2.24 2.72 -11.64; W 2.24 -2.77 -11.64; W -2.24 -2.77 -11.64; W 2.24 3.62 11.78; W -2.24 3.62 11.78; W 0.00 -0.96 -13.01; W 0.00 1.78 -13.01; W 0.00 -3.70 -13.01; W -4.48 -0.96 -13.01; W 4.48 1.78 -13.01; W -4.48 -3.70 -13.01"}, "run_times": ["relaxations with the learned potential PET-MAD, which propose the guest's sites, 3 runs (120 to 128 atoms): 97 to 144 s each on 16 vCPUs (AMD EPYC, Intel Xeon).", "r²SCAN relaxation, 13 runs (120 to 129 atoms): 111 to 697 s each on 8 vCPUs (AMD EPYC, AMD EPYC 9755, Intel Xeon).", "r²SCAN single point, with a search for lower electronic states, in the DFT code (128 atoms): 31 s on one H200.", "r²SCAN single point, with a search for lower electronic states, in the DFT code, 7 runs (120 to 128 atoms): 423 to 7,160 s each on 16 vCPUs (AMD EPYC, AMD EPYC 9755, Intel Xeon).", "PBEsol stresses of the perfect crystal, for its lattice, in the DFT code (1 atoms): 4 s on 16 vCPUs (AMD EPYC).", "PBEsol single point, with a search for lower electronic states, in the DFT code, 3 runs (120 to 128 atoms): 134 to 418 s each on 16 vCPUs (AMD EPYC, Intel Xeon).", "PBEsol single point, with a search for lower electronic states, in the DFT code, 2 runs (120 to 128 atoms): 14 to 28 s each on one H200.", "RPBE stresses of the perfect crystal, for its lattice, in the DFT code (1 atoms): 5 s on 16 vCPUs (AMD EPYC).", "RPBE single point, with a search for lower electronic states, in the DFT code, 3 runs (120 to 128 atoms): 234 to 373 s each on 16 vCPUs (AMD EPYC, Intel Xeon, Intel Xeon Platinum 8124M).", "RPBE single point, with a search for lower electronic states, in the DFT code, 2 runs (120 to 128 atoms): 12 to 31 s each on one H200.", "PBEsol single point, with a search for lower electronic states, in the DFT code (120 atoms): 27 s on one H100.", "RPBE single point, with a search for lower electronic states, in the DFT code (120 atoms): 36 s on one H100."]}